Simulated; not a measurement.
{"formula": "Ca2Sb2O5", "space_group": "Pnma", "property": "band gap", "method": {"name": "HSE06, without phonons or spin–orbit coupling, but for the values that name the coupling", "program": "dft", "known_error": "In our tests on 31 oxides and halides of Zn, Cd, Ga, In, Ge, Sn or Sb, HSE06's gap was nearly always narrower than the measured one, by 0.55 eV on average."}, "notes": ["HSE06's band edges were sought on its k-mesh, at points where the ground state's bands lie at or near their edges, and where its own levels pointed to a narrower gap. So a place that symmetry doesn't fix is usually taken from those bands, and is only rough.", "The change that spin–orbit coupling makes to the gap is from HSE06 made self-consistent with it.", "Coordinates of k are in the reciprocal axes of the conventional cell."], "structure": {"cell": {"a": 14.02, "b": 5.799, "c": 7.245}, "sites": [["Ca", "4c", 0.0532, 0.25, 0.1239], ["Ca", "4c", 0.0635, 0.25, 0.6267], ["Sb", "4c", 0.3154, 0.25, 0.3706], ["Sb", "4c", 0.322, 0.25, 0.8841], ["O", "4c", 0.2667, 0.25, 0.6297], ["O", "8d", 0.0825, 0.5094, 0.3688], ["O", "8d", 0.0885, 0.5098, 0.881]], "relaxed_in": "r²SCAN", "starting_structure": "a guess, made by putting other elements into another crystal's structure, and relaxing or resizing it with learned potentials"}, "values": {"band_gap_eV": 2.69, "gap_type": "indirect", "valence_top_at": "Γ", "conduction_bottom_at": "near k = (0, 0.33, 0)", "least_direct_gap_eV": 2.96, "least_direct_gap_at": "near k = (0, 0.26, 0)", "band_gap_with_spin_orbit_eV": 2.69, "least_direct_gap_with_spin_orbit_eV": 2.96}, "ground_state": {"method": "r²SCAN", "program": "dft", "energy_above_hull_meV_per_atom": 0, "band_gap_eV": 2.21, "band_gap_with_spin_orbit_eV": 2.21, "magnetic_order": "none"}, "run_times": {"this_property": ["HSE06 single point with band energies (36 atoms, 18 k-points, bands at 4 k-points): 38 s on 32 vCPUs (AMD EPYC).", "HSE06 single point with band energies (36 atoms, 8 k-points, bands at 2 k-points): 26 s on 16 vCPUs (AMD EPYC).", "HSE06+SOC single point with band energies (36 atoms, 8 k-points, bands at 2 k-points): 2.4 min on 32 vCPUs (AMD EPYC).", "Together these used 1.7 vCPU-hours."]}}